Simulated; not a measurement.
{"formula": "Y5Sb3S", "space_group": "P6_3/mcm", "property": "magnetic ground state among collinear orders", "method": {"name": "r²SCAN+rVV10", "program": "dft", "known_error": "On metals with no moment on V to Ni or in an f shell in our tests, it told rightly whether a magnet has a net moment or is an antiferromagnet in 4 of 7, gave moments to 7 of 18 that have no magnetic order, and made weak magnets' moments several times too large. Its competing phases and elements may have used any of our builds. Put on one zero, their energies agreed within 0.13 meV per atom in nine of ten, but about one magnetic run in fifty ended in another state."}, "notes": ["The moments are spins alone, and a site's is that within a sphere whose radius is about 0.4 of its atom's shortest bond.", "A label such as Y1 counts that element's sites, in the structure's order.", "The values leave out spin–orbit coupling."], "caution": "Some of these results are doubtful; see the notes after them.", "structure": {"cell": {"a": 8.956, "c": 6.51}, "sites": [["Y", "4d", "1/3", "2/3", 0], ["Y", "6g", 0.2513, 0, 0.25], ["Sb", "6g", 0.6046, 0, 0.25], ["S", "2b", 0, 0, 0]], "relaxed_in": "r²SCAN+rVV10", "starting_structure": "a guess, made by putting other elements into another crystal's structure, and relaxing or resizing it with learned potentials"}, "values": {"magnetic_order": "antiferromagnetic", "kind_of_order_is_decided_in_this_method": true, "net_moment_μB_per_formula_unit": 0.0, "site_moments_μB": {"Y1": [0.13, -0.13]}, "list_of_orders": [{"order": "the ground state's order (spins opposed in all of the Y1–Y1 pairs at 5.17 Å)", "energy_meV_per_magnetic_atom": -7.5}, {"order": "parallel spins", "energy_meV_per_magnetic_atom": -4.7}, {"order": "no moments", "energy_meV_per_magnetic_atom": 0}]}, "ground_state": {"method": "r²SCAN+rVV10", "program": "dft", "energy_above_hull_meV_per_atom": 0}, "notes_on_the_results": {"notes": ["By their coarse meshes of k-points, the list's energies can be several meV off.", "Spins are parallel out to 3.26 Å, and opposed in all of the Y1–Y1 pairs at 5.17 Å and in all at 6.11 Å. The spins form alternating (100) layers, 2.6 to 5.2 Å apart. Only some starts reach its moments, and DFT often gives such a metal moments that the real one lacks, so this one's may not be real.", "This is the lowest state found from 15 collinear starts. The list's distances and energies, per magnetic atom, are from rougher runs with fewer k-points, on the structure relaxed from parallel spins. With the full k-points, and relaxed only where that promised a gain, this state lies 4.1 meV per magnetic atom below parallel spins. Relaxing this order promised next to no gain, so its structure is the one to which the parallel start relaxed. The atoms that count as magnetic here are 2/5 of the Y."]}}